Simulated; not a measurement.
{"title": "Si (adatom) + Sb (top layer) → Si (top layer) + Sb (adatom), on Si(001)-2×1, with its top layer of Sb", "sort": "incorporation of an adatom", "process": "epitaxy on Si from the vapour, or its doping, pretreatment or contamination", "equation": "Si (adatom) + Sb (top layer) → Si (top layer) + Sb (adatom)", "surface": "Si(001)-2×1, with its top layer of Sb: rows of dimers, eight to a cell. It is clean.", "series": [{"series": "incorporation of an adatom, as the top layers change (dopant: Si; crystal: Si; face: (001)-2×1; cover: none)", "what_changes": "the top layers", "here": "with its top layer of Sb"}, {"series": "incorporation of an adatom, as the dopant changes (crystal: Si; face: (001)-2×1; cover: none; top layers: with its top layer of Sb)", "what_changes": "the dopant", "here": "Si"}], "method": {"slab": "The slab has 7 atomic layers, and was built at the bulk's r²SCAN+rVV10 lattice constants. Its lowest two layers are held, as is the underside's ending of H. The top's reconstruction and cover were chosen, and weren't tested against others. For this record DFT relaxed all but the 64 held atoms of the slab's 145 (Si₉₇Sb₁₆H₃₂), in a periodic cell of 15.37 by 15.37 Å at 90° (2.36 nm²) that is 25 Å high.", "dft": "Plane-wave PAW DFT in our DFT code, with a cutoff of 510 eV (around which the plane waves fade out), the single k-point (0.25, 0.25), Gaussian smearing of 0.02 eV and a dipole correction. Structures were converged on r²SCAN+rVV10's own forces, to 0.03 eV/Å unless a doubt says otherwise, by our optimiser, in which a learned potential only chooses the next point. Each energy is then a single point with a search for lower electronic states, magnetic ones included. The values in HSE06-D3(BJ), rev-vdW-DF2 and RPBE are such single points on r²SCAN+rVV10's structures, and not those methods' own minima or saddles. RPBE has no dispersion term, so can put a state that dispersion binds, as it does a large adsorbed molecule, far too high.", "search": "Where a state's sites or forms were searched, that was done with the potential PET-MAD (PET-MAD-S 1.6, learned from r²SCAN without spin), with D3(BJ) added. DFT relaxed the lowest few, and its lowest is given, passing over any that were seen to have split or swapped atoms. A lower form may exist. Further starts, with the atom inside an opened dimer, were built by rule."}, "known_errors": ["This sort of energy hasn't been checked against measurements.", "On our structures, mostly of non-metals, VASP's single points repeated 133 of r²SCAN+rVV10's barriers to 0.008 eV on average (1% of their mean size), and 159 reaction energies to 0.012 eV (1%). A finer k-mesh moved such values by under 0.01 eV on average (under 1%), and by 0.17 eV at most.", "Energies are electronic ones, extrapolated to no smearing, with no zero-point, thermal or entropy terms and no spin–orbit coupling. They hold for this slab and coverage, and the slab's size wasn't varied for this case."], "doubts": ["Some of these results are doubtful; see the notes after them."], "values": [{"quantity": "incorporation energy", "definition": "The change in energy as an adatom of Si and one Sb atom of the top layer swap roles, which is negative where that is favoured. Each adatom is in the lowest place that was found near the site, other than those in which it enters the lattice, which can be lower, and apart from any that only this narrow cell allows. No path between the two was calculated.", "eV": {"r²SCAN+rVV10": -0.51, "HSE06-D3(BJ)": -0.26, "rev-vdW-DF2": -0.28, "RPBE": -0.46}, "agreement": "The slab's 3 methods with dispersion agree on the sign, and span 0.25 eV, or 49% of r²SCAN+rVV10's value. RPBE, without dispersion, has the same sign as r²SCAN+rVV10."}], "states": {"about": "All of these are r²SCAN+rVV10's, unless a key names another method. An atom's number is its place in the cell, and a bonded neighbour is any atom within about 1.3 times the sum of the covalent radii, which at a saddle can be a mere contact. Bader's charges are left out where their basins were doubtful, and on a slab with covalent bonds between like atoms, where their signs can mislead. Löwdin's are on another scale, and are too positive by the electrons that their orbitals miss, as their mean shows. Atoms' moments are Hirshfeld's. A slab's gap and edges are those of the whole thin slab at its k-points, surface states and underside included, so they aren't the material's own. Those points omit Γ, so they can overstate even the slab's gap, and serve only to compare states. The dipole is the whole cell's, and is positive where its positive end is on top.", "each": [{"state": "Si as an adatom", "formula": "Si₉₇Sb₁₆H₃₂", "forms_relaxed_by_dft": 8, "bonded_neighbours_Å": {"Si145": "Sb8 2.59, Sb7 2.59", "Sb11": "Si23 2.58, Si27 2.58, Sb12 2.94"}, "loewdin_charges_e": {"Si145": -0.01, "Sb11": 0.09, "mean of all atoms": 0.04}, "gap_eV": {"r²SCAN+rVV10": 1.16, "HSE06-D3(BJ)": 1.57}, "band_edges_from_the_vacuum_eV": {"r²SCAN+rVV10": {"highest_filled": -5.28, "lowest_empty": -4.13}, "HSE06-D3(BJ)": {"highest_filled": -5.46, "lowest_empty": -3.89}}, "dipole_e_Å": -0.14, "positions_Å": "Sb7 7.40 3.88 15.42; Sb8 11.83 3.88 15.42; Sb11 8.14 7.69 15.43; Sb12 11.08 7.69 15.43; Si23 7.75 5.78 13.74; Si27 7.79 9.61 13.75; Si145 9.62 2.82 16.25"}, {"state": "Si in the top layer, and the Sb atom that it displaced as an adatom nearby", "formula": "Si₉₇Sb₁₆H₃₂", "forms_relaxed_by_dft": 9, "bonded_neighbours_Å": {"Sb145": "Si11 2.59, Sb10 2.98", "Si11": "Si23 2.32, Si27 2.32, Sb145 2.59, Sb12 2.74"}, "loewdin_charges_e": {"Sb145": 0.08, "Si11": -0.01, "mean of all atoms": 0.04}, "moments_muB": {"cell": -2.0, "Sb145": -1.01, "Sb9": -0.45}, "gap_eV": {"r²SCAN+rVV10": 0.74, "HSE06-D3(BJ)": 1.0}, "band_edges_from_the_vacuum_eV": {"r²SCAN+rVV10": {"highest_filled": -5.13, "lowest_empty": -4.39}, "HSE06-D3(BJ)": {"highest_filled": -5.23, "lowest_empty": -4.23}}, "dipole_e_Å": -0.15, "positions_Å": "Sb10 3.71 7.69 15.44; Si11 8.14 7.68 14.93; Sb12 10.82 7.69 15.45; Si23 7.78 5.76 13.68; Si27 7.79 9.61 13.68; Sb145 6.36 7.81 16.81"}]}, "notes_on_the_results": {"doubts": ["The slab is bonded otherwise in the state “Si in the top layer, and the Sb atom that it displaced as an adatom nearby” than in “Si as an adatom” (Sb7–Sb8 formed), so the energy between them includes that rebuilding.", "The single point of the state “Si in the top layer, and the Sb atom that it displaced as an adatom nearby”, whose energy is the one used, lies 0.06 eV below the run that made its structure, so the two are probably in different electronic states."]}, "run_times": ["relaxations with the learned potential PET-MAD and D3(BJ), 2 runs (145 atoms): 249 to 654 s each on 8 vCPUs (AMD EPYC, Intel Xeon).", "r²SCAN+rVV10 relaxation in our DFT code, with the learned potential PET-MAD choosing the steps, 20 runs (145 atoms): 163 to 432 s each on 16 vCPUs (AMD EPYC, Intel Xeon).", "r²SCAN+rVV10 single point in our DFT code, with a search for lower electronic states, 20 runs (145 atoms): 142 to 728 s each on 16 vCPUs (AMD EPYC, Intel Xeon).", "rev-vdW-DF2 single point in our DFT code, with a search for lower electronic states, 2 runs (145 atoms): 195 to 310 s each on 16 vCPUs (AMD EPYC, Intel Xeon).", "RPBE single point in our DFT code, with a search for lower electronic states, 2 runs (145 atoms): 170 to 196 s each on 16 vCPUs (AMD EPYC, Intel Xeon).", "HSE06-D3(BJ) single point in our DFT code, with a search for lower electronic states (145 atoms): 877 s on 16 vCPUs (Intel Xeon).", "HSE06-D3(BJ) single point in our DFT code, with a search for lower electronic states (145 atoms): 26 s on one H200."]}